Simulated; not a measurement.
{"formula": "CrPTe", "space_group": "P2_13", "property": "magnetocrystalline anisotropy and orbital moments", "method": {"name": "r²SCAN with spin–orbit coupling, by second variation with a local stand-in for r²SCAN's exchange–correlation kernel in the spins' response", "program": "dft", "known_error": "We haven't tested its orbital moments against measurements."}, "notes": ["The crystal and its order are cubic, so to second order in the coupling no direction is favoured. The fourth-order constant that is left isn't calculated.", "Orbital moments are means over a site's atoms, within atomic spheres, in second variation, and positive where parallel to the atom's spin.", "The finest k-mesh has 54 points, with 138 empty bands and a smearing of 0.05 eV.", "The remaining notes are on the crystal's structure and ground state.", "r²SCAN can choose the wrong magnetic order, or give one to a crystal that really has none."], "caution": "The crystal's structure or ground state is in some doubt; see the notes after the results.", "values": {"anisotropy_constant_MJ_per_m3": null, "spin_magnetisation_T": 0.57, "orbital_moments_μB": {"spins along a": {"Cr": -0.014}}}, "structure": {"cell": {"a": 6.247}, "sites": [["Cr", "4a", 0.024, 0.024, 0.024], ["P", "4a", 0.6148, 0.6148, 0.6148], ["Te", "4a", 0.3833, 0.3833, 0.3833]], "relaxed_in": "r²SCAN", "starting_structure": "a guess, made by putting other elements into a known structure and scaling its cell"}, "ground_state": {"method": "r²SCAN", "program": "dft", "energy_above_hull_meV_per_atom": 61, "magnetic_order": "ferromagnetic"}, "notes_on_the_results": {"notes": ["Spin–orbit coupling is added to the collinear state by second variation. In r²SCAN the spin moments within atomic spheres are Cr 2.89, P −0.15, Te −0.06 μB. Without spin–orbit coupling, and on a rough k-mesh, the gap is about 1.0 eV.", "The remaining notes are on the crystal's structure and ground state.", "Without a U, the gap in r²SCAN of a compound with moments on an open d shell can be several times too narrow."]}, "run_times": {"this_property": ["r²SCAN single point with force-theorem magnetic anisotropy (12 atoms, 54 k-points, spin-polarised): 68 s on 4 vCPUs (AMD EPYC)."]}}